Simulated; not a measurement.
{"reaction": "In(CH3)3 + O → In(CH2)(CH3)2 + OH", "what": "Abstraction in the gas: O takes H from C.", "about": "One reaction of two uncharged molecules in the gas. The first is a precursor for atomic layer or chemical vapour deposition, a fragment of one or the product of its earlier exchanges, and the other a co-reactant, etchant, by-product or radical that it may meet. Such reactions run where doses overlap, and are only analogues of those on a surface. The reaction was listed by rule, so the same pair may react faster in another way, and its molecules may never have been made. Each is taken as a monomer, though some, such as BH3 and many of Al's, dimerise. Formulas show which atoms are joined, and no multiple bonds.", "method": {"program": "PySCF 2.15.1, in Gaussian basis sets with density fitting. Elements beyond Kr have scalar-relativistic core potentials, and lighter ones no relativity.", "search": "The learned potential OrbMol-v2 searched each molecule's shapes, conformers and spins. It sought the path from random guesses with the bonds half made, and by drawing the free molecules together, and followed each saddle down on both sides. Isomers of one complex are taken to interconvert freely.", "structures": "The lowest few forms of each molecule and the lowest path's saddles were relaxed in ωB97X-D3(BJ), in def2-TZVP with def2-SVP on C and H. So were that path's intermediates, and the reactants' complex and the deepest one where the potential binds them by over 34 kJ/mol, in one whole spin. That functional also gave the harmonic vibrations (by finite differences), the dipoles, the Mayer bond orders and the Hirshfeld charges, whose free atoms are spherical, spin-restricted Hartree–Fock ones.", "energies": "Single points on those structures in def2-TZVPD, with no counterpoise correction. ωB97M-V is the main method, and each molecule has the spin that is lowest in it. Open shells are unrestricted, and so is a singlet saddle, pair's complex or molecule with a partly filled d shell, where ωB97X-D3(BJ) finds that lower. Those states were tested for stability only in that functional, from which the others start. The d⁰ molecules of Cr, Ru and Os were tested too, unless a doubt says otherwise, but are taken as open shells only where all four functionals prefer that by 8 kJ/mol or more, since exact exchange favours it. Other singlet molecules are restricted and untested. r²SCAN has no exact exchange, and usually puts barriers too low. Spin–orbit coupling is left out, but for the levels of free O, OH and halogen atoms, which are from separate first-order PBE0 runs in our DFT code.", "CCSD(T)": "On restricted Hartree–Fock orbitals with a frozen core, in def2-TZVPP, plus MP2's change on going to def2-QZVPP. It isn't extrapolated to a complete basis. Transition metals' outer s and p shells, and the d shells of Ga to Br and In to I, are correlated in these valence bases with no counterpoise correction, which overbinds their saddles and complexes (by up to 26 kJ/mol, or 39%, in a few tests in MP2).", "thermal_terms": "Ideal gases at 1 bar, of rigid rotors with unscaled harmonic vibrations, each in one conformer. The entropy of modes under about 100 cm⁻¹ is damped by Grimme's formula. All the methods share these terms.", "rates": "Transition-state theory from the free reactants over each saddle, with Eckart's tunnelling. That is in series with their meeting, as hard spheres 5 Å across, and with the products' parting, by detailed balance with such a meeting (or for a single product, with its falling apart at kT/h). They're forward rates, in the limit of high pressure, with any complex in a steady state. An error of 10 kJ/mol changes one eightfold at 300 °C. The shared entropies' error can be tenfold too, and isn't in the spread."}, "known_errors": ["Against measurements on small molecules, ωB97M-V missed three of our five marks. Its reaction enthalpies are off by 7 kJ/mol on average (8%) in 27 cases with no transition metal, which passed, and by 20 (24%) in 14 with one, which missed. Its 16 rates of abstraction are off threefold on average, which passed. Its 12 other rates are off twentyfold, and their changes between like cases by 106%, which missed. The worst are its only two of transition metals: Ti(NMe2)4 with NH3 is ten million times too slow, for no known reason, and Fe(CO)4 with H2, which changes spin, 20,000 times too fast. Its 20 activation energies are off by 7 kJ/mol (42%), which missed. In that order CCSD(T), which lacks that Ti case, is off by 6%, 16%, elevenfold, eightfold and 21%. Four more cases have no calculated rate. Nearly all the rates are of silanes and germanes, and none is of Mo, W, Ru, Rh or Ir, nor of an exchange between centres, a silylation, an addition to an oxo or a transfer of O.", "In 47 random cases with a rate, most of them small, a separate search from other random starts gave one over ten times higher in 1 (2%), by 300,000 times, and over ten times lower in 2.", "DFT refines only the potential's lowest saddle for a stage, unless that fails. "], "molecules": {"In(CH3)3": {"spin": "singlet", "reacting_bonds": ["C–H 1.10 Å, order 0.95"], "charges_e": ["In +0.60", "C -0.31"], "dipole_D": 0.01, "symmetry_number": 6}, "O": {"spin": "triplet", "dipole_D": 0.0, "symmetry_number": 1}, "In(CH2)(CH3)2": {"spin": "doublet", "charges_e": ["In +0.58"], "dipole_D": 0.05, "symmetry_number": 2}, "OH": {"spin": "doublet", "reacting_bonds": ["O–H 0.98 Å, order 0.99"], "charges_e": ["O -0.17"], "dipole_D": 1.75, "symmetry_number": 1}}, "reaction_enthalpy_at_298_K_kJ_mol": {"ωB97M-V": -10.9, "PW6B95-D3(BJ)": -8.3, "PBE0-D3(BJ)": -15.6, "r²SCAN-D4": -33.3, "CCSD(T)": -7.6, "range": "25.7 kJ/mol, 170% of their mean size", "signs": "agree"}, "of_which_zero_point_kJ_mol": -11.3, "reaction_entropy_at_298_K_J_mol_K": 28.2, "ωB97M-V_reaction_free_energy_at_1_bar_kJ_mol": {"100 °C": -21.8, "200 °C": -25.4, "300 °C": -29.1, "400 °C": -32.9}, "paths": [{"whole_spin": "triplet", "tries": 264, "path": "The lowest found. A lower one may exist.", "stages": [{"saddle_between": "the reactants' complex and the products' complex, by descents in DFT", "imaginary_mode_cm-1": "1526i", "enthalpy_over_the_free_reactants_at_298_K_kJ_mol": {"ωB97M-V": -50.4, "PW6B95-D3(BJ)": -57.7, "PBE0-D3(BJ)": -64.9, "r²SCAN-D4": -102.5, "CCSD(T)": -50.3, "range": "52.2 kJ/mol, 80% of their mean size", "signs": "agree"}, "of_which_zero_point_kJ_mol": -15.2, "entropy_at_298_K_J_mol_K": -112.3, "parting": ["C–H 1.32 Å, order 0.50"], "forming": ["O–H 1.18 Å, order 0.48"], "other_bonds_between_the_two": ["In–O 2.09 Å, order 0.74", "C–O 2.38 Å, order 0.15"], "charge_on_the_first_reactants_atoms_e": 0.37, "spin_on_them": 1.36, "structure_Å": "In 0.00 0.00 0.00; C -1.57 -1.44 -0.09; H -2.46 -1.07 0.43; H -1.84 -1.62 -1.15; H -1.28 -2.39 0.37; C 1.31 0.71 1.53; H 1.81 -0.12 2.04; H 0.74 1.29 2.28; H 2.07 1.38 1.08; C 1.59 -0.66 -2.03; H 2.64 -0.55 -1.75; H 1.23 -1.59 -2.50; H 0.89 0.43 -2.22; O 0.10 1.17 -1.73"}], "lowest_complexes_found": [{"what": "the products' complex", "enthalpy_over_the_free_reactants_at_298_K_kJ_mol": {"ωB97M-V": -142.8, "PW6B95-D3(BJ)": -140.5, "PBE0-D3(BJ)": -146.9, "r²SCAN-D4": -185.7, "range": "45.2 kJ/mol, 29% of their mean size", "signs": "agree"}, "entropy_at_298_K_J_mol_K": -91.7, "parting": ["C–H 3.39 Å, order 0.00"], "forming": ["O–H 0.96 Å, order 0.96"], "other_bonds_between_the_two": ["In–O 2.01 Å, order 0.96"], "charge_on_the_first_reactants_atoms_e": 0.47, "spin_on_them": 1.97}, {"what": "the reactants' complex", "enthalpy_over_the_free_reactants_at_298_K_kJ_mol": {"ωB97M-V": -97.0, "PW6B95-D3(BJ)": -101.0, "PBE0-D3(BJ)": -102.9, "r²SCAN-D4": -137.6, "range": "40.6 kJ/mol, 37% of their mean size", "signs": "agree"}, "entropy_at_298_K_J_mol_K": -102.2, "parting": ["C–H 1.09 Å, order 0.96"], "forming": ["O–H 2.85 Å, order 0.00"], "other_bonds_between_the_two": ["In–O 2.04 Å, order 0.88"], "charge_on_the_first_reactants_atoms_e": 0.36, "spin_on_them": 1.01}]}], "rates": {"°C": [100, 200, 300, 400], "log10_rate_constant_cm3_per_molecule_and_s": {"ωB97M-V": [-9.2, -9.2, -9.2, -9.1], "PW6B95-D3(BJ)": [-9.2, -9.2, -9.1, -9.1], "PBE0-D3(BJ)": [-9.2, -9.2, -9.1, -9.1], "r²SCAN-D4": [-9.2, -9.2, -9.1, -9.1], "CCSD(T)": [-9.2, -9.2, -9.2, -9.1], "range": [0.0, 0.0, 0.1, 0.0]}, "ωB97M-V_log10_chance_per_collision": [0.0, 0.0, 0.0, 0.0], "ωB97M-V_limited_at_300_°C_by": "the reactants' meeting, so this is only a ceiling, and the need to line up can make the real rate far lower", "ωB97M-V_tunnelling_factor_at_the_highest_saddle": [1.0, 1.0, 1.0, 1.0]}, "doubts": ["Some of these results are doubtful; see the notes after them."], "notes_on_the_results": {"doubts": ["Its highest saddle lies below the free reactants in electronic energy, where transition-state theory overstates the rate. No barrier was sought on the way into the complex before it.", "At 100 °C and 1 bar a complex's free energy in ωB97M-V is 87 kJ/mol under both the free reactants' and the products'. So once collisions have cooled it the pair can be held there, and the products may come far more slowly than this rate, which counts only free reactants."]}, "run_times": ["search over shapes, conformers and spins, with the learned potential OrbMol-v2, 3 runs (2 to 13 atoms): 9 to 28 s each on 4 vCPUs (AMD EPYC, Intel Xeon).", "ωB97X-D3(BJ) relaxations and vibrations, and single points in four functionals, in PySCF, 4 runs (1 to 13 atoms): 5 to 633 s each on 4 vCPUs (AMD EPYC).", "search for a reaction's path, with the learned potential OrbMol-v2, 2 runs (14 atoms): 286 to 572 s each on 16 vCPUs (AMD EPYC).", "ωB97X-D3(BJ) saddle search and vibrations, and single points in four functionals, in PySCF (14 atoms): 1,210 s on 8 vCPUs (Intel Xeon).", "ωB97X-D3(BJ) relaxation of a complex, its vibrations, and single points in four functionals, in PySCF, 2 runs (14 atoms): 476 to 586 s each on 8 vCPUs (AMD EPYC).", "CCSD(T) in a triple-zeta basis, and MP2 in that and a quadruple-zeta one, in PySCF, 2 runs (12 to 14 atoms): 2,367 to 7,124 s each on 16 vCPUs (AMD EPYC, Intel Xeon).", "CCSD(T) in a triple-zeta basis, and MP2 in that and a quadruple-zeta one, in PySCF (13 atoms): 517 s on 8 vCPUs (AMD EPYC).", "CCSD(T) in a triple-zeta basis, and MP2 in that and a quadruple-zeta one, in PySCF, 2 runs (1 to 2 atoms): 5 s each on 4 vCPUs (AMD EPYC)."]}